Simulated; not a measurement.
{"material": "P-3m1 BaMg₂As₂(10-11) on Cmc2₁ Gd₃GaO₆(110)", "family": "junctions of semiconductors and insulators", "design": {"substrate": "Gd3GaO6", "film": "BaMg2As2", "fit": 1}, "method": "One abrupt interface between two stoichiometric slabs in vacuum, at 0 K, with the film strained to the substrate. Indices are on the axes of each space group's standard setting. Each crystal was relaxed beforehand in r²SCAN+rVV10 in VASP. The learned potential PET-MAD ranked its faces and endings, and with D3 chose the arrangement, and but for magnetic metals and some other magnets set the film's thinning and inner displacements and each slab's far face, which DFT holds as they are. r²SCAN+rVV10 in our DFT code (PAW, 480 eV, dipole correction) relaxed up to 6 Å on each side of the interface, and the same atoms of each slab alone, for up to three pairs of endings. The values are those of the pair with the highest work of separation less the cost of its two cuts, which is the potential's less what the bare slabs gain in DFT. Band edges are those of the unstrained bulk crystals in HSE06, plus any spin–orbit shift from r²SCAN in VASP, lined up by the atoms' potentials in each slab's middle, and followed to the interface along any field there.", "check_against_measurements": {"summary": "The valence offsets were compared with published measurements on 103 pairs, whatever face was measured, and the conduction offsets on 40, many of them derived from measured gaps. They were 0.91 and 0.93 eV off (root mean square). Half of the valence offsets were within 0.38 eV, but 19 missed by over 1 eV, and the worst by 3.9 eV. Sorted afterwards, those with a face that is said to be made neutral by a partly filled plane, or with a warning of a field, did no better than predicting no change, and those with a gap of over 6 eV were about 1.2 eV off. The work and the dipole are unchecked. About a fifth of the library was added after this comparison: most of its magnets, ordered alloys and semimetals, every crystal of over 24 atoms, and those with Pr, Nd or a noble gas.", "properties": {"valence offset": {"bar": "missed, with a mean error in a change of 0.92 eV, against a bar of 0.35 and 1.76 for predicting no change", "least_change_taken_as_resolved": "0.95 eV"}, "conduction offset": {"bar": "missed, with a mean error in a change of 0.70 eV, against a bar of 0.35 and 1.42 for predicting no change", "least_change_taken_as_resolved": "0.95 eV"}}}, "known_limit": "Where our DFT code holds a lanthanide's 4f shell in the core, it uses pslibrary's PAW files with an added f projector. That projector was set by agreement with VASP, so a repeat in VASP isn't wholly independent.", "warnings": ["The 4f electrons of Gd are held in the core, as for a trivalent atom, by pslibrary's PAW files with an added f projector that was set by agreement with VASP.", "Nothing tests how far the two crystals would react in time, or whether this interface could be grown. Other faces, endings or oxygen contents can give very different values."], "substrate": {"formula": "Gd3GaO6", "space_group": "Cmc2_1", "lattice_lengths_A": [8.907, 11.164, 5.448], "face": "(110)", "cells_in_the_ending": 1, "outer_planes_before_relaxing": "O, GdO at 0.4 Å, GaO at 1.2 Å, GdO at 1.9 Å", "on_the_relaxed_bare_face": "each element's outermost atom lies at a depth of 0.0 Å for O, 0.2 Å for Gd and 0.7 Å for Ga", "hse06_gap_eV": 5.33, "r2scan_rvv10_gap_without_spin_orbit_coupling_eV": 4.24, "spin_orbit_coupling_included": true, "bare_ionisation_energy_eV": 6.17, "bare_electron_affinity_eV": 0.85}, "film": {"formula": "BaMg2As2", "space_group": "P-3m1", "lattice_lengths_A": [4.468, 4.468, 7.729], "face": "(10-11)", "cells_in_the_ending": 1, "outer_planes_before_relaxing": "Mg, BaAs at 0.9 Å, As at 1.2 Å, Mg at 2.0 Å", "on_the_relaxed_bare_face": "each element's outermost atom lies at a depth of 0.0 Å for Mg, 0.4 Å for As and 0.5 Å for Ba", "note": "The lattice lengths are the unstrained crystal's, and the bare levels the strained film's.", "hse06_gap_eV": 1.57, "r2scan_rvv10_gap_without_spin_orbit_coupling_eV": 1.4, "spin_orbit_coupling_included": true, "bare_ionisation_energy_eV": 3.94, "bare_electron_affinity_eV": 2.37}, "fit": "2 cells of BaMg₂As₂(10-11) on 2 of Gd₃GaO₆(110), with [2-1-1-3] along [1-12], in 77.8 Å² and 190 atoms; the film is strained by +1.1% and −0.4% in the plane and +0.0% along its normal", "values": {"valence_offset_eV": 3.08, "conduction_offset_eV": -0.68, "work_of_separation_J_per_m2": 0.96, "shortest_distance_across_A": 1.99, "interface_dipole_eV": 0.84, "alignment": "straddling (type I), with the lower conduction edge in BaMg₂As₂ and the higher valence edge in BaMg₂As₂"}, "standard_errors": {}, "definitions": {"valence_offset_eV": "The film's valence edge less the substrate's.", "conduction_offset_eV": "The film's conduction edge less the substrate's.", "work_of_separation_J_per_m2": "The energy to part the interface into two relaxed slabs, with the film still strained.", "shortest_distance_across_A": "The shortest distance between an atom of the substrate and one of the film.", "interface_dipole_eV": "How far joining raises the film's levels against the substrate's, from where a common vacuum level puts them."}, "search": ["the learned potential PET-MAD, with D3's dispersion, relaxed 32 placings, and has a work of separation of 1.04 J/m² for this one", "Gd₃GaO₆ ends, before relaxing and in one cell of its face, in O, GdO at 0.4 Å, GaO at 1.2 Å, GdO at 1.9 Å", "BaMg₂As₂ ends, before relaxing and in one cell of its face, in Mg, BaAs at 0.9 Å, As at 1.2 Å, Mg at 2.0 Å", "the potential has no spin, and was given Y in place of Gd"], "other_endings": [], "bonding": "shortest distance across 1.99 Å (Mg–O, the film's atom first); contacts within 1.17 times their covalent radii and 0.7 Å of both atoms' shortest: Mg–O 2.6 per nm² at 1.99–2.05 Å, Ba–O 1.3 per nm² at 2.72 Å, As–Gd 2.6 per nm² at 2.89–3.05 Å", "structure": {"cell_A": [[5.448, 7.141, 0.0], [-5.448, 7.141, 0.0], [0.0, 0.0, 57.6]], "symbols": "O Gd O Ga O Gd O O Gd O O Gd O O Gd O Ga O Gd O O Gd O Ga O Gd O O Gd O O Gd O O Gd O Ga O Gd O O Gd O Ga O Gd O O Gd O O Gd O O Gd O Ga O Gd O O Gd O Ga O Gd O O Gd O O Gd O O Gd O Ga O Gd O O Gd O Ga O Gd O O Gd O O Gd O O Gd O Ga O Gd O O Gd O Ga O Gd O O Gd O O Gd O O Gd O Ga O Gd O Mg As Ba As Mg Mg As Ba As Mg Mg As Ba As Mg Mg As Ba As Mg Mg As Ba As Mg Mg As Ba As Mg Mg As Ba As Mg Mg As Ba As Mg Mg As Ba As Mg Mg As Ba As Mg Mg As Ba As Mg Mg As Ba As Mg Mg As Ba As Mg Mg As Ba As Mg", "substrate_atoms": 120, "positions_from_the_learned_potential_A": [[1.18, 6.86, 6.9], [0.46, 4.82, 7.18], [1.3, 2.86, 7.15], [0.49, 1.28, 7.63], [-1.3, 8.54, 7.95], [2.95, 6.75, 8.53], [-1.24, 11.94, 8.42], [1.55, 5.0, 8.99], [-2.68, 10.18, 9.06], [-3.98, 8.25, 9.3], [4.15, 6.88, 10.41], [0.01, 12.0, 10.59], [-1.23, 10.1, 10.79], [1.49, 3.22, 11.08], [0.26, 1.37, 11.19], [1.31, 6.47, 11.8], [3.14, 6.65, 11.94], [-1.35, 12.31, 12.55], [-2.48, 10.32, 12.67], [-1.56, 8.0, 13.01], [-4.28, 8.67, 13.55], [0.24, 6.34, 13.89], [1.37, 4.36, 14.01], [0.41, 2.87, 14.62], [-1.41, 10.22, 14.79], [-2.48, 8.18, 15.35], [4.21, 6.31, 15.54], [1.48, 6.58, 15.75], [2.72, 4.66, 16.04], [1.37, 2.61, 16.2], [-1.35, 8.5, 17.32], [-0.01, 13.59, 17.48], [-1.24, 11.67, 17.76], [1.48, 4.8, 17.98], [0.24, 2.93, 18.16], [-4.13, 8.03, 18.73], [-2.31, 8.24, 18.9], [4.1, 6.75, 19.51], [2.97, 4.77, 19.63], [-1.56, 9.58, 19.97], [1.17, 3.12, 20.51], [0.24, 0.79, 20.85], [1.37, 5.94, 20.97], [0.4, 4.47, 21.54], [-1.43, 11.81, 21.72], [-2.47, 9.74, 22.24], [-1.25, 7.89, 22.44], [-3.96, 8.17, 22.7], [2.73, 6.24, 22.96], [1.38, 4.24, 23.12], [-1.29, 10.08, 24.12], [0.02, 8.04, 24.44], [4.25, 6.13, 24.61], [1.47, 6.31, 25.16], [0.19, 4.41, 24.96], [1.32, 2.53, 25.58], [-2.31, 9.85, 25.69], [-1.42, 8.34, 26.27], [3.16, 6.29, 26.47], [-1.7, 11.32, 26.63], [-4.27, 6.86, 6.9], [0.46, 11.96, 7.18], [1.3, 10.0, 7.15], [0.49, 8.42, 7.63], [4.15, 8.54, 7.95], [-2.5, 6.75, 8.53], [-1.24, 4.8, 8.42], [1.55, 12.14, 8.99], [2.77, 10.18, 9.06], [1.46, 8.25, 9.3], [-1.29, 6.88, 10.41], [0.01, 4.86, 10.59], [-1.23, 2.96, 10.79], [1.49, 10.36, 11.08], [0.26, 8.51, 11.19], [-4.14, 6.47, 11.8], [-2.31, 6.65, 11.94], [-1.35, 5.17, 12.55], [2.97, 10.32, 12.67], [3.89, 8.0, 13.01], [1.17, 8.67, 13.55], [0.24, 13.48, 13.89], [1.37, 11.5, 14.01], [0.41, 10.01, 14.62], [-1.41, 3.08, 14.79], [2.97, 8.18, 15.35], [-1.24, 6.31, 15.54], [-3.96, 6.58, 15.75], [-2.73, 4.66, 16.04], [1.37, 9.75, 16.2], [4.1, 8.5, 17.32], [-0.01, 6.45, 17.48], [-1.24, 4.53, 17.76], [1.48, 11.94, 17.98], [0.24, 10.07, 18.16], [1.32, 8.03, 18.73], [3.14, 8.24, 18.9], [-1.35, 6.75, 19.51], [-2.48, 4.77, 19.63], [-1.56, 2.44, 19.97], [1.17, 10.26, 20.51], [0.24, 7.93, 20.85], [-4.08, 5.94, 20.97], [0.39, 11.61, 21.53], [-1.42, 4.63, 21.73], [2.95, 9.74, 22.31], [4.21, 7.89, 22.46], [1.5, 8.12, 22.72], [-2.73, 6.25, 22.92], [1.4, 11.36, 23.09], [-1.33, 2.87, 24.27], [0.01, 0.93, 24.39], [-1.2, 6.09, 24.57], [-4.01, 6.37, 24.94], [0.23, 11.52, 24.95], [1.33, 9.6, 25.47], [3.08, 9.79, 25.85], [4.12, 8.33, 26.48], [-2.46, 6.47, 26.34], [-2.13, 4.29, 26.67], [-2.2, 4.83, 50.7], [3.6, 9.41, 50.32], [0.26, 9.62, 50.19], [-0.27, 6.34, 49.86], [0.12, 3.8, 49.01], [3.26, 9.12, 47.66], [0.87, 10.1, 46.9], [0.29, 6.78, 46.63], [-0.3, 3.46, 46.4], [-2.68, 4.45, 45.65], [0.52, 9.82, 44.19], [0.86, 7.24, 43.39], [0.28, 3.92, 43.19], [-3.03, 4.17, 42.98], [2.77, 8.74, 42.19], [0.52, 6.96, 40.73], [0.86, 4.38, 39.93], [-2.45, 4.63, 39.72], [2.41, 8.45, 39.52], [0.04, 9.45, 38.73], [0.51, 4.1, 37.26], [-1.87, 5.09, 36.47], [3.0, 8.91, 36.26], [-0.31, 9.16, 36.06], [0.04, 6.59, 35.26], [-2.21, 4.81, 33.8], [3.59, 9.37, 33.09], [0.27, 9.65, 32.82], [-0.34, 6.32, 32.59], [0.09, 3.72, 31.87], [3.25, 9.09, 30.48], [0.9, 10.05, 29.66], [0.2, 6.83, 29.42], [-0.2, 3.52, 29.3], [-2.59, 4.27, 28.61], [0.53, 1.26, 50.7], [0.88, 12.98, 50.32], [2.99, 6.05, 50.19], [-2.99, 9.91, 49.86], [-2.6, 7.37, 49.01], [0.54, 12.69, 47.66], [3.6, 6.53, 46.9], [-2.43, 10.35, 46.63], [-3.03, 7.03, 46.4], [0.04, 0.88, 45.65], [3.24, 6.25, 44.19], [-1.86, 10.81, 43.39], [-2.45, 7.49, 43.19], [-0.31, 0.6, 42.98], [0.04, 12.31, 42.19], [-2.21, 10.53, 40.73], [-1.86, 7.95, 39.93], [0.28, 1.06, 39.72], [-0.31, 12.02, 39.52], [2.76, 5.88, 38.73], [-2.21, 7.67, 37.26], [0.86, 1.52, 36.47], [0.27, 12.48, 36.26], [2.41, 5.59, 36.06], [-2.69, 10.16, 35.26], [0.51, 1.24, 33.8], [0.84, 12.96, 33.01], [2.99, 6.04, 32.76], [-3.0, 9.86, 32.6], [-2.75, 7.31, 31.78], [0.43, 12.62, 30.31], [3.51, 6.55, 29.48], [-2.32, 10.3, 29.06], [-3.21, 6.98, 29.09], [-0.23, 1.17, 28.2]], "relaxed_positions_A": [[1.18, 6.86, 6.9], [0.46, 4.82, 7.18], [1.3, 2.86, 7.15], [0.49, 1.28, 7.63], [-1.3, 8.54, 7.95], [2.95, 6.75, 8.53], [-1.24, 11.94, 8.42], [1.55, 5.0, 8.99], [-2.68, 10.18, 9.06], [-3.98, 8.25, 9.3], [4.15, 6.88, 10.41], [0.01, 12.0, 10.59], [-1.23, 10.1, 10.79], [1.49, 3.22, 11.08], [0.26, 1.37, 11.19], [1.31, 6.47, 11.8], [3.14, 6.65, 11.94], [-1.35, 12.31, 12.55], [-2.48, 10.32, 12.67], [-1.56, 8.0, 13.01], [-4.28, 8.67, 13.55], [0.24, 6.34, 13.89], [1.37, 4.36, 14.01], [0.41, 2.87, 14.62], [-1.41, 10.22, 14.79], [-2.48, 8.18, 15.35], [4.21, 6.31, 15.54], [1.48, 6.58, 15.75], [2.72, 4.66, 16.04], [1.37, 2.61, 16.2], [-1.35, 8.5, 17.32], [-0.01, 13.59, 17.48], [-1.24, 11.67, 17.76], [1.48, 4.8, 17.98], [0.24, 2.93, 18.16], [-4.13, 8.03, 18.73], [-2.31, 8.24, 18.9], [4.1, 6.75, 19.51], [2.97, 4.77, 19.63], [-1.56, 9.58, 19.97], [1.17, 3.12, 20.51], [0.24, 0.79, 20.85], [1.37, 5.94, 20.97], [0.41, 4.47, 21.56], [-1.41, 11.82, 21.74], [-2.47, 9.76, 22.29], [-1.24, 7.9, 22.48], [-3.96, 8.16, 22.71], [2.74, 6.22, 23.03], [1.35, 4.22, 23.16], [-1.27, 10.11, 24.19], [0.03, 8.04, 24.47], [4.27, 6.14, 24.7], [1.49, 6.3, 25.17], [0.21, 4.4, 25.07], [1.39, 2.49, 25.61], [-2.26, 9.87, 25.77], [-1.34, 8.39, 26.38], [3.14, 6.34, 26.57], [-1.68, 11.35, 26.71], [-4.27, 6.86, 6.9], [0.46, 11.96, 7.18], [1.3, 10.0, 7.15], [0.49, 8.42, 7.63], [4.15, 8.54, 7.95], [-2.5, 6.75, 8.53], [-1.24, 4.8, 8.42], [1.55, 12.14, 8.99], [2.77, 10.18, 9.06], [1.46, 8.25, 9.3], [-1.29, 6.88, 10.41], [0.01, 4.86, 10.59], [-1.23, 2.96, 10.79], [1.49, 10.36, 11.08], [0.26, 8.51, 11.19], [-4.14, 6.47, 11.8], [-2.31, 6.65, 11.94], [-1.35, 5.17, 12.55], [2.97, 10.32, 12.67], [3.89, 8.0, 13.01], [1.17, 8.67, 13.55], [0.24, 13.48, 13.89], [1.37, 11.5, 14.01], [0.41, 10.01, 14.62], [-1.41, 3.08, 14.79], [2.97, 8.18, 15.35], [-1.24, 6.31, 15.54], [-3.96, 6.58, 15.75], [-2.73, 4.66, 16.04], [1.37, 9.75, 16.2], [4.1, 8.5, 17.32], [-0.01, 6.45, 17.48], [-1.24, 4.53, 17.76], [1.48, 11.94, 17.98], [0.24, 10.07, 18.16], [1.32, 8.03, 18.73], [3.14, 8.24, 18.9], [-1.35, 6.75, 19.51], [-2.48, 4.77, 19.63], [-1.56, 2.44, 19.97], [1.17, 10.26, 20.51], [0.24, 7.93, 20.85], [-4.08, 5.94, 20.97], [0.41, 11.6, 21.57], [-1.4, 4.65, 21.75], [2.95, 9.75, 22.36], [4.21, 7.9, 22.5], [1.5, 8.11, 22.72], [-2.73, 6.24, 22.98], [1.37, 11.36, 23.14], [-1.34, 2.9, 24.33], [0.02, 0.94, 24.44], [-1.2, 6.1, 24.65], [-4.0, 6.37, 24.98], [0.29, 11.51, 25.12], [1.39, 9.53, 25.51], [3.12, 9.79, 25.94], [4.18, 8.36, 26.57], [-2.47, 6.54, 26.44], [-2.24, 4.32, 26.74], [-2.18, 4.89, 50.78], [3.62, 9.47, 50.4], [0.28, 9.68, 50.27], [-0.25, 6.4, 49.93], [0.14, 3.86, 49.08], [3.28, 9.18, 47.73], [0.89, 10.16, 46.97], [0.31, 6.84, 46.7], [-0.29, 3.52, 46.47], [-2.66, 4.51, 45.73], [0.54, 9.88, 44.26], [0.88, 7.3, 43.47], [0.3, 3.98, 43.26], [-3.01, 4.23, 43.06], [2.78, 8.8, 42.26], [0.53, 7.02, 40.8], [0.88, 4.44, 40.01], [-2.43, 4.69, 39.8], [2.43, 8.51, 39.6], [0.05, 9.51, 38.8], [0.53, 4.16, 37.34], [-1.85, 5.15, 36.54], [3.01, 8.97, 36.34], [-0.3, 9.22, 36.14], [0.05, 6.65, 35.34], [-2.2, 4.87, 33.88], [3.62, 9.44, 33.13], [0.28, 9.7, 32.9], [-0.32, 6.38, 32.65], [0.11, 3.79, 31.91], [3.25, 9.13, 30.54], [0.9, 10.11, 29.71], [0.2, 6.91, 29.5], [-0.17, 3.6, 29.29], [-2.6, 4.33, 28.7], [0.54, 1.32, 50.78], [0.9, 13.04, 50.4], [3.0, 6.11, 50.27], [-2.98, 9.97, 49.93], [-2.59, 7.43, 49.08], [0.55, 12.75, 47.73], [3.61, 6.59, 46.97], [-2.42, 10.41, 46.7], [-3.01, 7.09, 46.47], [0.06, 0.94, 45.73], [3.26, 6.31, 44.26], [-1.84, 10.87, 43.47], [-2.43, 7.55, 43.26], [-0.29, 0.66, 43.06], [0.06, 12.37, 42.26], [-2.19, 10.59, 40.8], [-1.85, 8.01, 40.01], [0.29, 1.12, 39.8], [-0.29, 12.08, 39.6], [2.78, 5.94, 38.8], [-2.19, 7.73, 37.34], [0.88, 1.58, 36.54], [0.29, 12.54, 36.34], [2.43, 5.65, 36.14], [-2.67, 10.22, 35.34], [0.53, 1.3, 33.88], [0.85, 13.01, 33.09], [3.0, 6.09, 32.87], [-2.99, 9.93, 32.66], [-2.75, 7.37, 31.88], [0.43, 12.67, 30.42], [3.51, 6.6, 29.58], [-2.32, 10.34, 29.15], [-3.21, 7.03, 29.19], [-0.19, 1.18, 28.32]], "largest_force_eV_per_A": 0.042}, "run_times": ["structure search with the learned potential PET-MAD and D3 (190 atoms): 367 s on 16 vCPUs (AMD EPYC).", "r²SCAN+rVV10 potentials and edges of a bulk crystal in our DFT code (20 atoms): 8 s on 16 vCPUs (AMD EPYC).", "HSE06 band edges of a bulk crystal in our DFT code (20 atoms): 67 s on 60 vCPUs (AMD EPYC).", "r²SCAN+rVV10 potentials and edges of a bulk crystal in our DFT code (5 atoms): 4 s on 16 vCPUs (AMD EPYC).", "HSE06 band edges of a bulk crystal in our DFT code (5 atoms): 6 s on 16 vCPUs (AMD EPYC).", "r²SCAN+rVV10 relaxation of a slab in our DFT code, 2 runs (120 to 190 atoms): 798 to 4,201 s each on 16 vCPUs (Intel Xeon).", "r²SCAN+rVV10 single point of a slab in our DFT code (190 atoms): 1,315 s on 60 vCPUs (Intel Xeon).", "r²SCAN+rVV10 single point of a slab in our DFT code (120 atoms): 561 s on 16 vCPUs (AMD EPYC).", "r²SCAN+rVV10 relaxation of a slab in our DFT code (70 atoms): 73 s on 16 vCPUs (Intel Xeon).", "r²SCAN+rVV10 single point of a slab in our DFT code (70 atoms): 110 s on 16 vCPUs (Intel Xeon)."]}